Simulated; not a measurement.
{"series": "The (110) films of HfSi2 (C49) with both faces ending in Si that, as cut, lies 0.38 Å above the next layer, of Si", "what_changes": "the thickness", "about": "These values are gathered from the members' own records, and the series may have further members that aren't given here. A pair of members is compared in the methods that have both. The methods disagree on it if two put it in opposite orders, each by more than any stated margin, and it's otherwise too close to tell if one is within that margin. Signs are counted likewise. A percentage is null where the mean size is within the margin. Agreement between methods doesn't show that they're right.", "quantities": [{"quantity": "the ballistic conductance per area along [001], in 1/(fΩ m²)", "methods_and_checks": ["Plane-wave DFT in VASP, for perfect, free-standing cuts through the crystal, relaxed in r²SCAN in their shortest repeat, and scaled to each other method's lattice. PBEsol+SOC has spin–orbit coupling. Sizes are nominal. The ballistic conductance counts the open channels at 300 K, and isn't a resistivity. It hasn't been checked against measurements."], "members": [{"member": "0.47 nm, of Hf2Si6", "r²SCAN": 0.676, "PBEsol": 0.736, "RPBE": 0.668, "PBEsol+SOC": 0.733}, {"member": "0.83 nm, of Hf4Si10", "r²SCAN": 0.437, "PBEsol": 0.434, "RPBE": 0.433, "PBEsol+SOC": 0.42}, {"member": "1.18 nm, of Hf6Si14", "r²SCAN": 0.301, "PBEsol": 0.298, "RPBE": 0.298, "PBEsol+SOC": 0.29}, {"member": "1.89 nm, of Hf10Si22", "r²SCAN": 0.246, "PBEsol": 0.255, "RPBE": 0.243, "PBEsol+SOC": 0.241}], "agreement": {"margin": 0.01, "all methods": {"on_each_member's_sign": {"agree": 4, "disagree": 0}, "on_each_pair's_order": {"agree": 6, "disagree": 0}}, "PBEsol against r²SCAN": {"on_each_member's_sign": {"agree": 4, "disagree": 0}, "on_each_pair's_order": {"agree": 6, "disagree": 0}, "mean_difference": 0.0157, "mean_absolute_difference_as_percent_of_the_mean_size": 4.5, "mean_absolute_difference_in_changes_between_members_as_percent_of_their_mean_size": 14.1}, "RPBE against r²SCAN": {"on_each_member's_sign": {"agree": 4, "disagree": 0}, "on_each_pair's_order": {"agree": 6, "disagree": 0}, "mean_difference": -0.0045, "mean_absolute_difference_as_percent_of_the_mean_size": 1.1, "mean_absolute_difference_in_changes_between_members_as_percent_of_their_mean_size": 1.1}, "PBEsol+SOC against r²SCAN": {"on_each_member's_sign": {"agree": 4, "disagree": 0}, "on_each_pair's_order": {"agree": 6, "disagree": 0}, "mean_difference": 0.006, "mean_absolute_difference_as_percent_of_the_mean_size": 5.4, "mean_absolute_difference_in_changes_between_members_as_percent_of_their_mean_size": 16.0}}}, {"quantity": "the ballistic conductance per area along [1-10], in 1/(fΩ m²)", "methods_and_checks": ["Plane-wave DFT in VASP, for perfect, free-standing cuts through the crystal, relaxed in r²SCAN in their shortest repeat, and scaled to each other method's lattice. PBEsol+SOC has spin–orbit coupling. Sizes are nominal. The ballistic conductance counts the open channels at 300 K, and isn't a resistivity. It hasn't been checked against measurements."], "members": [{"member": "0.47 nm, of Hf2Si6", "r²SCAN": 0.294, "PBEsol": 0.371, "RPBE": 0.285, "PBEsol+SOC": 0.361}, {"member": "0.83 nm, of Hf4Si10", "r²SCAN": 0.247, "PBEsol": 0.257, "RPBE": 0.242, "PBEsol+SOC": 0.238}, {"member": "1.18 nm, of Hf6Si14", "r²SCAN": 0.208, "PBEsol": 0.22, "RPBE": 0.205, "PBEsol+SOC": 0.202}, {"member": "1.89 nm, of Hf10Si22", "r²SCAN": 0.174, "PBEsol": 0.186, "RPBE": 0.172, "PBEsol+SOC": 0.16}], "agreement": {"margin": 0.007, "all methods": {"on_each_member's_sign": {"agree": 4, "disagree": 0}, "on_each_pair's_order": {"agree": 6, "disagree": 0}}, "PBEsol against r²SCAN": {"on_each_member's_sign": {"agree": 4, "disagree": 0}, "on_each_pair's_order": {"agree": 6, "disagree": 0}, "mean_difference": 0.0278, "mean_absolute_difference_as_percent_of_the_mean_size": 12.0, "mean_absolute_difference_in_changes_between_members_as_percent_of_their_mean_size": 50.4}, "RPBE against r²SCAN": {"on_each_member's_sign": {"agree": 4, "disagree": 0}, "on_each_pair's_order": {"agree": 6, "disagree": 0}, "mean_difference": -0.00475, "mean_absolute_difference_as_percent_of_the_mean_size": 2.1, "mean_absolute_difference_in_changes_between_members_as_percent_of_their_mean_size": 5.8}, "PBEsol+SOC against r²SCAN": {"on_each_member's_sign": {"agree": 4, "disagree": 0}, "on_each_pair's_order": {"agree": 6, "disagree": 0}, "mean_difference": 0.0095, "mean_absolute_difference_as_percent_of_the_mean_size": 10.4, "mean_absolute_difference_in_changes_between_members_as_percent_of_their_mean_size": 61.7}}}, {"quantity": "the excess energy over the bulk and any surplus element, for the nominal surface, as a mean of both faces, in J/m²", "methods_and_checks": ["Plane-wave DFT in VASP, for perfect, free-standing cuts through the crystal, relaxed in r²SCAN in their shortest repeat, and scaled to each other method's lattice. PBEsol+SOC has spin–orbit coupling. Sizes are nominal. The ballistic conductance counts the open channels at 300 K, and isn't a resistivity. It hasn't been checked against measurements."], "members": [{"member": "0.47 nm, of Hf2Si6", "r²SCAN": 1.68, "PBEsol": 1.73, "RPBE": 1.4}, {"member": "0.83 nm, of Hf4Si10", "r²SCAN": 1.74, "PBEsol": 1.78, "RPBE": 1.44}, {"member": "1.18 nm, of Hf6Si14", "r²SCAN": 1.69, "PBEsol": 1.74, "RPBE": 1.4}, {"member": "1.89 nm, of Hf10Si22", "r²SCAN": 1.67, "PBEsol": 1.72, "RPBE": 1.38}], "agreement": {"margin": 0.03, "all methods": {"on_each_member's_sign": {"agree": 4, "disagree": 0}, "on_each_pair's_order": {"agree": 3, "disagree": 0, "too_close_to_tell": 3}}, "PBEsol against r²SCAN": {"on_each_member's_sign": {"agree": 4, "disagree": 0}, "on_each_pair's_order": {"agree": 3, "disagree": 0, "too_close_to_tell": 3}, "mean_difference": 0.0475, "mean_absolute_difference_as_percent_of_the_mean_size": 2.8, "mean_absolute_difference_in_changes_between_members_as_percent_of_their_mean_size": 13.6}, "RPBE against r²SCAN": {"on_each_member's_sign": {"agree": 4, "disagree": 0}, "on_each_pair's_order": {"agree": 3, "disagree": 0, "too_close_to_tell": 3}, "mean_difference": -0.29, "mean_absolute_difference_as_percent_of_the_mean_size": 17.1, "mean_absolute_difference_in_changes_between_members_as_percent_of_their_mean_size": 27.3}}}]}